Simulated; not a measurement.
{"formula": "Sr3BiGaO6", "space_group": "P2_1/c", "property": "orbital make-up of the electronic states", "method": {"name": "r²SCAN, with Löwdin's projections of the states", "program": "our DFT code", "known_error": "In our tests on 61 crystals, our DFT code and VASP agreed within 0.05 eV on a centre and 1 point on a share nine times in ten, but another choice of orbitals often changes a share by 10 to 60% of itself, and typically moves a centre by 0.1 eV, or by 0.3 for an early metal's d and 0.7 for a metal's p."}, "notes": ["Our DFT code projects the states on free atoms' orbitals, made orthogonal by Löwdin's method, and our own script averages over energy, so counts and shares are approximate.", "A shell's centre is the mean energy of the middle 80% of its filled states, over all its element's atoms, and its marks are the means around their 10% and 90% points. Its count includes its share of the bonds, so a formally empty shell has one too.", "What a shell has below the lowest energy that is counted, as in the 2s bands of N, O and F, is left out, so its count can be short.", "Energies are from the valence-band top, and states are counted down to −12 eV, or −17 for Bi 6s and Ga 4s. A shell may have gaps between its marks, so its centre is a mean and needn't be a level. Weight in a distant band can pull a mark far out, and the centre too.", "The shares of the highest filled and the lowest empty state are means over any states that are degenerate with them. Those within 0.3 eV can differ, since a flatter band nearby can outweigh that state.", "The rest of the states lies in shells that aren't named, such as most elements' outer s, or in no orbital, as between the atoms. Most metals' empty p shells aren't projected on, so their neighbours' counts and shares take in part of that weight.", "The empty d shell of Sr is projected on for the shares, and not for the counts.", "The d shell of Sr is wide enough to take in part of the neighbours' states, so its weight in the filled states can be too high.", "These states are calculated without spin–orbit coupling, which would split Bi 6p.", "The remaining notes are on the crystal's structure and ground state.", "With spin–orbit coupling a gap in r²SCAN is usually too narrow, so it needn't be nearer the real one than the gap without."], "caution": "The crystal's structure or ground state is in some doubt; see the notes after the results.", "values": {"filled_shells": {"Bi 6s": {"electrons_per_atom": 1.6, "centre_eV": -9.03, "lower_mark_eV": -9.9, "upper_mark_eV": -2.5}, "Bi 6p": {"electrons_per_atom": 1.6, "centre_eV": -3.71, "lower_mark_eV": -4.5, "upper_mark_eV": -1.6}, "Ga 4s": {"electrons_per_atom": 0.5, "centre_eV": -6.43, "lower_mark_eV": -9.0, "upper_mark_eV": -4.2}, "Ga 4p": {"electrons_per_atom": 0.7, "centre_eV": -3.86, "lower_mark_eV": -5.7, "upper_mark_eV": -2.2}, "O 2p": {"electrons_per_atom": 5.2, "centre_eV": -2.35, "lower_mark_eV": -4.5, "upper_mark_eV": -1.1}}, "shares_within_0.3_eV_of_the_valence_band_top_percent": {"O 2p": 96, "Sr 4d": 2, "the rest": 1}, "shares_within_0.3_eV_of_the_conduction_band_bottom_percent": {"Bi 6p": 48, "O 2p": 17, "Sr 4d": 12, "Bi 6s": 4, "the rest": 18}, "shares_of_the_highest_filled_state_percent": {"O 2p": 97, "Sr 4d": 2, "the rest": 1}, "shares_of_the_lowest_empty_state_percent": {"Bi 6p": 53, "O 2p": 13, "Sr 4d": 12, "Bi 6s": 6, "the rest": 16}}, "structure": {"cell": {"a": 5.327, "b": 23.717, "c": 7.536, "beta": 134.71}, "sites": [["Sr", "4e", 0.233, 0.1736, 0.2284], ["Sr", "4e", 0.236, 0.1744, 0.7297], ["Sr", "4e", 0.2543, 0.5574, 0.2625], ["Bi", "4e", 0.2573, 0.559, 0.7443], ["Ga", "4e", 0.2659, 0.7395, 0.2699], ["O", "4e", 0.1542, 0.063, 0.1478], ["O", "4e", 0.2333, 0.2492, 0.9795], ["O", "4e", 0.2621, 0.6571, 0.2655], ["O", "4e", 0.2662, 0.7494, 0.5202], ["O", "4e", 0.2817, 0.6462, 0.782], ["O", "4e", 0.3297, 0.052, 0.7435]], "relaxed_in": "r²SCAN", "starting_structure": "a guess, made by putting other elements into another crystal's structure, and relaxing or resizing it with learned potentials"}, "ground_state": {"method": "r²SCAN", "program": "our DFT code", "energy_above_hull_meV_per_atom": 0, "magnetic_order": "none"}, "notes_on_the_results": {"notes": ["The remaining notes are on the crystal's structure and ground state.", "The ground state's band edges weren't searched for again with spin–orbit coupling, so its gap with that may be too wide.", "Without spin–orbit coupling, a wide gap in r²SCAN of an oxide of Bi is typically within about 10% of the measured edge of absorption."]}, "run_times": {"this_property": ["Our DFT code, r²SCAN single point with density of states, 2 runs (44 atoms, 75 k-points, 363-point k-mesh for the density of states): 2.2 to 3.9 min each on 16 vCPUs (AMD EPYC).", "Of these, the runs added for the analysis of the shells (methods run: r²SCAN) used 35 vCPU-minutes.", "Of these, the runs added for the analysis of the band edges (methods run: r²SCAN) used 62 vCPU-minutes.", "A calculation may also rest on runs that weren't added for it."]}}